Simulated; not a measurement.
{"material": "P4/mmm TiAlN₂(001) [rock salt (100)] on Pnma Ca₂GeO₄(101)", "family": "metals on semiconductors and insulators", "design": {"substrate": "Ca2GeO4", "film": "TiAlN2", "fit": 1}, "method": "One abrupt interface between two stoichiometric slabs in vacuum, at 0 K, with the film strained to the substrate. Indices are on the axes of each space group's standard setting. Each crystal was relaxed beforehand in r²SCAN+rVV10 in VASP. The learned potential PET-MAD ranked its faces and endings, and with D3 chose the arrangement, and but for magnetic metals and some other magnets set the film's thinning and inner displacements and each slab's far face, which DFT holds as they are. r²SCAN+rVV10 in our DFT code (PAW, 480 eV, dipole correction) relaxed up to 6 Å on each side of the interface, and the same atoms of each slab alone, for up to three pairs of endings. The values are those of the pair with the highest work of separation less the cost of its two cuts, which is the potential's less what the bare slabs gain in DFT. Band edges are those of the unstrained bulk crystals in HSE06, plus any spin–orbit shift from r²SCAN in VASP, lined up by the atoms' potentials in each slab's middle, and followed to the interface along any field there.", "check_against_measurements": {"summary": "The barriers were compared with published measurements on 249 pairs, whatever face was measured and with a pair's two barriers related by its measured gap, and were 0.45 eV off for electrons and 0.53 for holes (root mean square), with the largest misses on wide gaps. Their differences between two substrates under one metal beat predicting none, though for electrons only narrowly without the gaps of over 5 eV, but those between two metals on one substrate didn't: they were 0.44 eV off against 0.38, though 70% of those measured at 0.2 eV or more had the right sign. The works were compared with those of 62 pairs, mostly from liquid drops on ceramics or glass and then raised by 28% (the median by which the solid metals' calculated surface energies exceed their liquids' measured surface tensions), and were 0.76 J/m² too high on average, most of all on nitrides, SiC and diamond, and their differences were worse than predicting none (1.04 against 0.54 J/m²). The dipole is unchecked. Where two metals' barriers were calculated to differ by 0.65 eV or more, the measured difference was typically a third of that, so a ranking of metals is the calculation's, and may not hold in real contacts. The 25 electron barriers that were calculated at 0.6 eV or less, with 1.5 eV or more for holes, were 0.5 eV too low on average. About a fifth of the library was added after this comparison: most of its magnets, ordered alloys and semimetals, every crystal of over 24 atoms, and those with Pr, Nd or a noble gas. Eleven electron barriers with those metals, seven of them Cr's, were then 0.77 eV off, or 0.43 without Cr on BN, which was 2.2 eV too low. Three more were stopped unfinished.", "properties": {"electron barrier": {"bar": "missed, with an error in a change of substrate of 0.63 eV, against a bar of 0.40 and 1.31 for predicting no change", "least_change_taken_as_resolved": "0.65 eV"}, "hole barrier": {"bar": "missed, with an error in a change of substrate of 0.80 eV, against a bar of 0.40 and 1.71 for predicting no change", "least_change_taken_as_resolved": "0.8 eV"}}, "failed": {"a barrier's change between two metals on one substrate": "an error of 0.44 eV, against a bar of 0.40 and 0.38 for predicting no change", "work of separation": "an error in a change of 1.04 J/m², against a bar of 0.45 and 0.54 for predicting no change"}}, "known_limit": "Against measurements of liquid metals on crystals with a gap, this method's works of separation did worse than predicting no change. They are those of ideal, clean faces, and can be many times the measured ones, above all on diamond, SiC and nitrides.", "warnings": ["Under this face, TiAlN₂'s ordered cell has planes with unlike shares of Al and Ti, where a random alloy's are alike. So its bare levels and the values belong to this ordering and ending, and needn't be the alloy's.", "Only those faces of Ca₂GeO₄ that have small cells were tried, so it may have one of lower energy.", "TiAlN₂ is a small ordered cell, which stands for a crystal whose mixed atoms are usually disordered.", "Nothing tests how far the two crystals would react in time, or whether this interface could be grown. Other faces, endings or oxygen contents can give very different values."], "caution": "Some of these results are doubtful; see the notes after them.", "substrate": {"formula": "Ca2GeO4", "space_group": "Pnma", "lattice_lengths_A": [11.354, 6.769, 5.237], "face": "(101)", "cells_in_the_ending": 1, "outer_planes_before_relaxing": "Ca₂, O₃ at 0.6 Å, Ca₂O at 1.3 Å, GeO₂ at 1.6 Å (the cut goes through a plane of Ca₄, and leaves it partly filled, with Ca₂)", "on_the_relaxed_bare_face": "each element's outermost atom lies at a depth of 0.0 Å for Ca, 0.3 Å for O and 1.1 Å for Ge", "hse06_gap_eV": 5.45, "r2scan_rvv10_gap_without_spin_orbit_coupling_eV": 4.23, "spin_orbit_coupling_included": true, "bare_ionisation_energy_eV": 5.49, "bare_electron_affinity_eV": 0.04}, "film": {"formula": "TiAlN2", "space_group": "P4/mmm", "lattice_lengths_A": [2.923, 2.923, 4.207], "face": "(001)", "cells_in_the_ending": 1, "outer_planes_before_relaxing": "AlN, TiN at 2.1 Å", "on_the_relaxed_bare_face": "each element's outermost atom lies at a depth of 0.0 Å for N, 0.1 Å for Al and 2.2 Å for Ti", "note": "The lattice lengths are the unstrained crystal's, and the bare levels the strained film's.", "bare_work_function_eV": 2.57}, "fit": "10 cells of TiAlN₂(001) on 1 of Ca₂GeO₄(101), with [120] along [010], in 84.6 Å² and 232 atoms; the film is strained by +3.5% and −4.4% in the plane and +0.7% along its normal", "values": {"electron_barrier_eV": 0.28, "hole_barrier_eV": 5.17, "work_of_separation_J_per_m2": 1.3, "shortest_distance_across_A": 1.84, "interface_dipole_eV": 2.24}, "standard_errors": {"electron_barrier_eV": 0.2, "hole_barrier_eV": 0.2, "interface_dipole_eV": 0.2}, "definitions": {"electron_barrier_eV": "The substrate's conduction edge less the Fermi level.", "hole_barrier_eV": "The Fermi level less the substrate's valence edge.", "work_of_separation_J_per_m2": "The energy to part the interface into two relaxed slabs, with the film still strained.", "shortest_distance_across_A": "The shortest distance between an atom of the substrate and one of the film.", "interface_dipole_eV": "How far joining raises the film's levels against the substrate's, from where a common vacuum level puts them.", "standard_errors": "Rough allowances for tied endings, a field in a slab, charge in r²SCAN's bands or a semimetal's gap on the k-mesh. They aren't statistical, and leave out the method's own error."}, "search": ["the learned potential PET-MAD, with D3's dispersion, relaxed 32 placings of 2 pairs of endings, and has a work of separation of 1.57 J/m² for this one", "Ca₂GeO₄ ends, before relaxing and in one cell of its face, in Ca₂, O₃ at 0.6 Å, Ca₂O at 1.3 Å, GeO₂ at 1.6 Å (the cut goes through a plane of Ca₄, and leaves it partly filled, with Ca₂)", "TiAlN₂ ends, before relaxing and in one cell of its face, in AlN, TiN at 2.1 Å", "TiAlN₂'s indices are on its ordered cell's axes, and its (001) is the (100) face of its parent rock salt"], "other_endings": ["in the same DFT with TiAlN₂ ending in TiN, AlN at 2.1 Å, which ranks 0.25 J/m² behind: electron barrier 0.42 eV, hole barrier 5.04 eV, dipole +1.21 eV and work of separation 1.04 J/m², with a bare work function of 1.66 eV for TiAlN₂ and Ti–O nearest across (its joined cell's furthest atom, of Ca, moved 1.12 Å; less sure, for charge in r²SCAN's own bands)"], "bonding": "shortest distance across 1.84 Å (Al–O, the film's atom first); contacts within 1.17 times their covalent radii and 0.7 Å of both atoms' shortest: Al–O 4.7 per nm² at 1.84–1.87 Å, N–Ca 5.9 per nm² at 2.38–2.76 Å, Al–Ca 8.3 per nm² at 2.79–3.44 Å", "structure": {"cell_A": [[6.769, 0.0, 0.0], [0.0, 12.504, 0.0], [0.0, 0.0, 44.8]], "symbols": "Ca Ca O O O O Ca Ca O O Ge O O Ge Ge O O Ge O O Ca Ca O O O O Ca Ca Ca Ca O O O O Ca Ca O O Ge O O Ge Ge O O Ge O O Ca Ca O O O O Ca Ca Ca Ca O O O O Ca Ca O O Ge O O Ge Ge O O Ge O O Ca Ca O O O O Ca Ca Ca Ca O O O O Ca Ca O O Ge O O Ge Ge O O Ge O O Ca Ca O O O O Ca Ca Ti N Al N Ti N Al N Ti N Al N Ti N Al N Ti N Al N Ti N Al N Ti N Al N Ti N Al N Ti N Al N Ti N Al N Ti N Al N Ti N Al N Ti N Al N Ti N Al N Ti N Al N Ti N Al N Ti N Al N Ti N Al N Ti N Al N Ti N Al N Ti N Al N Ti N Al N Ti N Al N Ti N Al N Ti N Al N Ti N Al N Ti N Al N Ti N Al N Ti N Al N Ti N Al N", "substrate_atoms": 112, "positions_from_the_learned_potential_A": [[0.32, 3.78, 7.06], [6.44, 10.45, 7.06], [3.22, 12.42, 7.37], [0.24, 0.03, 7.34], [1.69, 5.33, 7.42], [5.29, 4.87, 7.82], [5.0, 0.87, 8.27], [5.07, 7.02, 8.45], [5.12, 9.33, 8.4], [1.43, 10.27, 8.26], [1.76, 12.03, 8.2], [3.73, 2.65, 9.01], [6.49, 2.7, 8.88], [1.7, 5.99, 9.0], [5.06, 3.75, 9.18], [3.09, 7.0, 9.43], [0.32, 7.03, 9.41], [5.06, 10.13, 9.95], [5.1, 11.91, 9.92], [1.72, 0.13, 9.89], [1.73, 2.52, 10.16], [1.67, 8.89, 10.12], [1.68, 4.82, 10.36], [5.08, 4.58, 10.73], [3.64, 9.83, 10.95], [6.46, 9.8, 10.99], [0.02, 5.94, 11.53], [0.04, 12.14, 11.48], [3.38, 12.17, 11.49], [3.36, 5.93, 11.54], [3.1, 1.98, 12.09], [0.29, 1.98, 12.07], [1.69, 7.42, 12.18], [5.08, 7.03, 12.65], [5.08, 3.03, 12.79], [5.08, 9.31, 12.87], [5.08, 11.73, 13.06], [1.69, 12.33, 13.09], [1.69, 1.61, 13.09], [3.68, 4.85, 13.63], [6.48, 4.85, 13.63], [1.69, 8.16, 13.75], [5.08, 5.88, 14.01], [3.09, 9.19, 14.13], [0.29, 9.19, 14.13], [5.08, 12.43, 14.66], [5.08, 1.71, 14.67], [1.69, 2.31, 14.7], [1.69, 4.73, 14.89], [1.69, 11.01, 14.97], [1.69, 7.01, 15.11], [5.08, 6.64, 15.58], [3.68, 12.05, 15.69], [6.48, 12.05, 15.69], [0.0, 8.12, 16.26], [0.0, 1.86, 16.26], [3.38, 1.86, 16.26], [3.38, 8.12, 16.26], [3.09, 4.18, 16.83], [0.29, 4.18, 16.83], [1.69, 9.59, 16.93], [5.08, 9.23, 17.4], [5.08, 5.22, 17.55], [5.08, 11.51, 17.62], [5.08, 1.42, 17.82], [1.69, 2.02, 17.85], [1.69, 3.8, 17.85], [3.68, 7.05, 18.39], [6.48, 7.05, 18.39], [1.69, 10.36, 18.5], [5.08, 8.07, 18.77], [3.09, 11.38, 18.88], [0.29, 11.38, 18.88], [5.08, 2.12, 19.42], [5.08, 3.91, 19.42], [1.69, 4.5, 19.45], [1.69, 6.92, 19.65], [1.69, 0.7, 19.72], [1.69, 9.2, 19.86], [5.07, 8.85, 20.35], [3.66, 1.73, 20.43], [6.47, 1.71, 20.45], [6.74, 10.33, 21.04], [0.03, 4.04, 20.98], [3.4, 4.06, 21.0], [3.32, 10.27, 21.01], [3.19, 6.31, 21.61], [0.41, 6.38, 21.47], [1.63, 11.65, 22.03], [4.89, 11.26, 22.34], [5.24, 7.3, 22.09], [5.04, 1.09, 22.14], [5.12, 3.42, 22.63], [1.69, 4.25, 22.62], [1.73, 6.05, 22.59], [3.71, 8.8, 23.32], [6.47, 9.18, 23.24], [1.42, 0.01, 23.57], [4.97, 10.0, 23.6], [2.83, 1.11, 23.78], [6.61, 0.72, 23.73], [5.53, 4.19, 24.16], [5.69, 5.9, 23.9], [1.84, 6.8, 24.14], [1.64, 9.13, 24.41], [2.12, 3.17, 24.5], [1.55, 11.39, 24.94], [4.55, 10.73, 25.13], [4.06, 4.21, 25.19], [6.73, 3.29, 25.08], [3.89, 6.67, 24.92], [4.62, 0.47, 25.0], [6.24, 4.81, 37.69], [4.21, 4.19, 37.74], [4.22, 4.19, 35.68], [6.25, 4.81, 35.68], [6.25, 4.81, 33.6], [4.22, 4.19, 33.6], [4.22, 4.18, 31.5], [6.24, 4.82, 31.51], [6.22, 4.77, 29.39], [4.2, 4.18, 29.42], [4.14, 4.18, 27.03], [6.22, 4.87, 27.3], [0.83, 7.31, 37.69], [5.57, 6.69, 37.74], [5.58, 6.69, 35.68], [0.83, 7.31, 35.68], [0.83, 7.31, 33.6], [5.57, 6.69, 33.6], [5.57, 6.68, 31.5], [0.83, 7.31, 31.52], [0.84, 7.32, 29.47], [5.57, 6.69, 29.44], [5.68, 6.73, 27.45], [0.82, 7.32, 27.32], [3.54, 6.06, 37.69], [1.51, 5.44, 37.74], [1.52, 5.44, 35.68], [3.54, 6.06, 35.68], [3.54, 6.06, 33.6], [1.51, 5.44, 33.6], [1.51, 5.43, 31.51], [3.53, 6.06, 31.5], [3.54, 6.04, 29.41], [1.5, 5.43, 29.41], [1.47, 5.45, 27.37], [3.45, 6.12, 27.24], [6.24, 11.06, 37.69], [4.21, 10.44, 37.74], [4.22, 10.44, 35.68], [6.25, 11.07, 35.68], [6.25, 11.06, 33.6], [4.22, 10.44, 33.6], [4.22, 10.45, 31.51], [6.24, 11.06, 31.52], [6.28, 11.07, 29.44], [4.23, 10.44, 29.47], [4.38, 10.45, 26.92], [6.29, 11.08, 27.29], [2.18, 9.81, 37.69], [0.15, 9.19, 37.74], [0.16, 9.19, 35.68], [2.19, 9.82, 35.68], [2.19, 9.81, 33.6], [0.16, 9.19, 33.6], [0.16, 9.2, 31.51], [2.19, 9.81, 31.51], [2.2, 9.86, 29.41], [0.16, 9.19, 29.44], [0.17, 9.2, 27.42], [2.13, 9.74, 27.13], [4.89, 8.56, 37.69], [2.86, 7.94, 37.74], [2.87, 7.94, 35.68], [4.89, 8.57, 35.68], [4.9, 8.56, 33.6], [2.87, 7.94, 33.6], [2.88, 7.94, 31.51], [4.89, 8.56, 31.51], [4.87, 8.6, 29.42], [2.87, 7.95, 29.44], [2.8, 7.96, 27.47], [4.94, 8.54, 27.2], [0.83, 1.06, 37.69], [5.57, 0.44, 37.74], [5.58, 0.44, 35.68], [0.83, 1.06, 35.68], [0.83, 1.06, 33.6], [5.57, 0.44, 33.6], [5.57, 0.44, 31.5], [0.84, 1.07, 31.53], [0.86, 1.07, 29.43], [5.58, 0.44, 29.46], [5.76, 0.45, 27.53], [0.85, 1.07, 27.21], [3.54, 12.31, 37.69], [1.51, 11.69, 37.74], [1.52, 11.69, 35.68], [3.54, 12.32, 35.68], [3.54, 12.31, 33.6], [1.51, 11.69, 33.6], [1.53, 11.7, 31.52], [3.55, 12.33, 31.51], [3.52, 12.27, 29.36], [1.52, 11.7, 29.52], [1.52, 11.65, 26.74], [3.54, 12.33, 27.19], [2.18, 3.56, 37.69], [0.15, 2.94, 37.74], [0.16, 2.94, 35.68], [2.19, 3.56, 35.68], [2.19, 3.56, 33.6], [0.16, 2.94, 33.6], [0.15, 2.94, 31.51], [2.19, 3.56, 31.5], [2.16, 3.56, 29.4], [0.15, 2.93, 29.49], [0.04, 2.99, 26.89], [2.16, 3.56, 27.17], [4.89, 2.31, 37.69], [2.86, 1.69, 37.74], [2.87, 1.69, 35.68], [4.89, 2.31, 35.68], [4.9, 2.31, 33.6], [2.87, 1.69, 33.6], [2.88, 1.69, 31.5], [4.88, 2.31, 31.5], [4.91, 2.34, 29.38], [2.87, 1.68, 29.4], [2.78, 1.65, 27.41], [4.91, 2.24, 27.21]], "relaxed_positions_A": [[0.32, 3.78, 7.06], [6.44, 10.45, 7.06], [3.22, 12.42, 7.37], [0.24, 0.03, 7.34], [1.69, 5.33, 7.42], [5.29, 4.87, 7.82], [5.0, 0.87, 8.27], [5.07, 7.02, 8.45], [5.12, 9.33, 8.4], [1.43, 10.27, 8.26], [1.76, 12.03, 8.2], [3.73, 2.65, 9.01], [6.49, 2.7, 8.88], [1.7, 5.99, 9.0], [5.06, 3.75, 9.18], [3.09, 7.0, 9.43], [0.32, 7.03, 9.41], [5.06, 10.13, 9.95], [5.1, 11.91, 9.92], [1.72, 0.13, 9.89], [1.73, 2.52, 10.16], [1.67, 8.89, 10.12], [1.68, 4.82, 10.36], [5.08, 4.58, 10.73], [3.64, 9.83, 10.95], [6.46, 9.8, 10.99], [0.02, 5.94, 11.53], [0.04, 12.14, 11.48], [3.38, 12.17, 11.49], [3.36, 5.93, 11.54], [3.1, 1.98, 12.09], [0.29, 1.98, 12.07], [1.69, 7.42, 12.18], [5.08, 7.03, 12.65], [5.08, 3.03, 12.79], [5.08, 9.31, 12.87], [5.08, 11.73, 13.06], [1.69, 12.33, 13.09], [1.69, 1.61, 13.09], [3.68, 4.85, 13.63], [6.48, 4.85, 13.63], [1.69, 8.16, 13.75], [5.08, 5.88, 14.01], [3.09, 9.19, 14.13], [0.29, 9.19, 14.13], [5.08, 12.43, 14.66], [5.08, 1.71, 14.67], [1.69, 2.31, 14.7], [1.69, 4.73, 14.89], [1.69, 11.01, 14.97], [1.69, 7.01, 15.11], [5.08, 6.64, 15.58], [3.68, 12.05, 15.69], [6.48, 12.05, 15.69], [0.0, 8.12, 16.26], [0.0, 1.86, 16.26], [3.38, 1.86, 16.26], [3.38, 8.12, 16.26], [3.09, 4.18, 16.83], [0.29, 4.18, 16.83], [1.69, 9.59, 16.93], [5.08, 9.23, 17.4], [5.08, 5.22, 17.55], [5.08, 11.51, 17.62], [5.08, 1.42, 17.82], [1.69, 2.02, 17.85], [1.69, 3.8, 17.85], [3.68, 7.05, 18.39], [6.48, 7.05, 18.39], [1.69, 10.36, 18.5], [5.08, 8.07, 18.77], [3.09, 11.38, 18.88], [0.29, 11.38, 18.88], [5.08, 2.12, 19.42], [5.08, 3.91, 19.42], [1.69, 4.5, 19.45], [1.69, 6.92, 19.65], [1.69, 0.7, 19.72], [1.69, 9.2, 19.86], [5.08, 8.86, 20.33], [3.66, 1.74, 20.41], [6.47, 1.7, 20.44], [6.74, 10.34, 21.06], [0.02, 4.04, 21.02], [3.41, 4.06, 21.03], [3.31, 10.24, 21.06], [3.19, 6.32, 21.57], [0.42, 6.39, 21.46], [1.64, 11.67, 21.98], [4.91, 11.27, 22.3], [5.24, 7.32, 22.11], [5.02, 1.09, 22.17], [5.12, 3.43, 22.62], [1.7, 4.26, 22.61], [1.74, 6.05, 22.58], [3.7, 8.86, 23.24], [6.47, 9.19, 23.22], [1.43, 0.01, 23.55], [4.97, 10.04, 23.59], [2.86, 1.11, 23.74], [6.63, 0.75, 23.69], [5.53, 4.2, 24.16], [5.69, 5.9, 23.86], [1.88, 6.81, 24.13], [1.64, 9.13, 24.43], [2.12, 3.15, 24.5], [1.54, 11.38, 24.9], [4.55, 10.74, 25.11], [4.06, 4.22, 25.18], [6.74, 3.29, 25.05], [3.92, 6.67, 24.96], [4.62, 0.49, 25.06], [6.23, 4.81, 37.71], [4.2, 4.18, 37.76], [4.21, 4.19, 35.7], [6.24, 4.81, 35.7], [6.24, 4.81, 33.61], [4.21, 4.18, 33.61], [4.2, 4.18, 31.5], [6.23, 4.81, 31.52], [6.21, 4.76, 29.38], [4.19, 4.17, 29.36], [4.14, 4.18, 27.05], [6.19, 4.85, 27.27], [0.82, 7.31, 37.71], [5.56, 6.68, 37.76], [5.57, 6.69, 35.7], [0.82, 7.31, 35.7], [0.82, 7.31, 33.61], [5.56, 6.68, 33.61], [5.55, 6.68, 31.5], [0.82, 7.31, 31.53], [0.83, 7.31, 29.46], [5.56, 6.69, 29.43], [5.7, 6.72, 27.46], [0.81, 7.3, 27.3], [3.53, 6.06, 37.71], [1.5, 5.43, 37.76], [1.51, 5.44, 35.7], [3.53, 6.06, 35.7], [3.53, 6.06, 33.61], [1.5, 5.43, 33.61], [1.5, 5.42, 31.5], [3.53, 6.06, 31.51], [3.54, 6.03, 29.39], [1.49, 5.42, 29.4], [1.46, 5.43, 27.37], [3.43, 6.12, 27.22], [6.23, 11.06, 37.71], [4.2, 10.43, 37.76], [4.21, 10.44, 35.7], [6.24, 11.06, 35.7], [6.24, 11.06, 33.61], [4.21, 10.43, 33.61], [4.21, 10.44, 31.5], [6.24, 11.06, 31.53], [6.31, 11.07, 29.42], [4.23, 10.44, 29.41], [4.4, 10.47, 26.93], [6.29, 11.11, 27.26], [2.17, 9.81, 37.71], [0.14, 9.18, 37.76], [0.15, 9.19, 35.7], [2.18, 9.81, 35.7], [2.18, 9.81, 33.61], [0.15, 9.18, 33.61], [0.15, 9.19, 31.51], [2.18, 9.8, 31.51], [2.19, 9.86, 29.38], [0.14, 9.18, 29.42], [0.15, 9.2, 27.43], [2.08, 9.71, 27.1], [4.88, 8.56, 37.71], [2.85, 7.93, 37.76], [2.86, 7.94, 35.7], [4.88, 8.56, 35.7], [4.89, 8.56, 33.61], [2.85, 7.93, 33.61], [2.86, 7.94, 31.5], [4.88, 8.56, 31.51], [4.84, 8.59, 29.4], [2.84, 7.94, 29.42], [2.74, 7.94, 27.47], [4.97, 8.54, 27.17], [0.82, 1.06, 37.71], [5.56, 0.43, 37.76], [5.57, 0.44, 35.7], [0.82, 1.06, 35.7], [0.82, 1.06, 33.61], [5.56, 0.43, 33.61], [5.55, 0.43, 31.48], [0.83, 1.07, 31.53], [0.88, 1.07, 29.43], [5.56, 0.43, 29.45], [5.84, 0.47, 27.56], [0.86, 1.09, 27.18], [3.53, 12.31, 37.71], [1.5, 11.68, 37.76], [1.51, 11.69, 35.7], [3.53, 12.31, 35.7], [3.53, 12.31, 33.61], [1.5, 11.69, 33.61], [1.51, 11.69, 31.53], [3.54, 12.31, 31.51], [3.45, 12.24, 29.34], [1.5, 11.69, 29.52], [1.54, 11.63, 26.72], [3.43, 12.28, 27.15], [2.17, 3.56, 37.71], [0.14, 2.93, 37.76], [0.15, 2.94, 35.7], [2.18, 3.56, 35.7], [2.18, 3.56, 33.61], [0.15, 2.93, 33.61], [0.14, 2.93, 31.51], [2.19, 3.56, 31.51], [2.14, 3.55, 29.37], [0.15, 2.92, 29.48], [0.04, 2.98, 26.87], [2.16, 3.55, 27.14], [4.88, 2.31, 37.71], [2.85, 1.68, 37.76], [2.86, 1.69, 35.7], [4.88, 2.31, 35.7], [4.89, 2.31, 33.61], [2.85, 1.68, 33.61], [2.87, 1.68, 31.49], [4.87, 2.31, 31.51], [4.91, 2.35, 29.36], [2.89, 1.68, 29.38], [2.77, 1.63, 27.42], [4.92, 2.2, 27.16]], "largest_force_eV_per_A": 0.057}, "notes_on_the_results": {"warnings": ["Ca₂GeO₄'s bare levels, and so the dipole, are those of its partly filled plane, and may be far from a real surface's. So may the line-up, where the crystals hardly bond.", "The Fermi level has reached r²SCAN's own conduction band, whose carriers hold it back, so the barriers are less sure. The edges are read just behind the relaxed atoms.", "The joined cell has rearranged, moving an atom of Ca in Ca₂GeO₄ by 1.5 Å, and another search could end elsewhere."]}, "run_times": ["structure search with the learned potential PET-MAD and D3 (232 atoms): 777 s on 16 vCPUs (AMD EPYC).", "r²SCAN+rVV10 potentials and edges of a bulk crystal in our DFT code (28 atoms): 8 s on 16 vCPUs (AMD EPYC).", "HSE06 band edges of a bulk crystal in our DFT code (28 atoms): 22 s on 60 vCPUs (AMD EPYC).", "r²SCAN+rVV10 relaxation of a slab in our DFT code, 4 runs (232 atoms): 3,072 to 12,080 s each on 16 vCPUs (AMD EPYC, Intel Xeon).", "r²SCAN+rVV10 single point of a slab in our DFT code, 2 runs (232 atoms): 2,128 to 3,197 s each on 60 vCPUs (Intel Xeon).", "r²SCAN+rVV10 relaxation of a slab in our DFT code, 3 runs (112 to 120 atoms): 148 to 172 s each on 16 vCPUs (AMD EPYC, Intel Xeon).", "r²SCAN+rVV10 single point of a slab in our DFT code, 3 runs (112 to 120 atoms): 120 to 235 s each on 16 vCPUs (AMD EPYC, Intel Xeon)."]}